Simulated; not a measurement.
{"material": "I4/mcm Hf₂Ge(101) on Ima2 Ca₂Ga₂O₅(110)", "family": "metals on semiconductors and insulators", "design": {"substrate": "Ca2Ga2O5", "film": "Hf2Ge", "fit": 1}, "method": "One abrupt interface between two stoichiometric slabs in vacuum, at 0 K, with the film strained to the substrate. Indices are on the axes of each space group's standard setting. Each crystal was relaxed beforehand in r²SCAN+rVV10 in VASP. The learned potential PET-MAD ranked its faces and endings, and with D3 chose the arrangement, and but for magnetic metals and some other magnets set the film's thinning and inner displacements and each slab's far face, which DFT holds as they are. r²SCAN+rVV10 in our DFT code (PAW, 480 eV, dipole correction) relaxed up to 6 Å on each side of the interface, and the same atoms of each slab alone, for up to three pairs of endings. The values are those of the pair with the highest work of separation less the cost of its two cuts, which is the potential's less what the bare slabs gain in DFT. Band edges are those of the unstrained bulk crystals in HSE06, plus any spin–orbit shift from r²SCAN in VASP, lined up by the atoms' potentials in each slab's middle, and followed to the interface along any field there.", "check_against_measurements": {"summary": "The barriers were compared with published measurements on 249 pairs, whatever face was measured and with a pair's two barriers related by its measured gap, and were 0.45 eV off for electrons and 0.53 for holes (root mean square), with the largest misses on wide gaps. Their differences between two substrates under one metal beat predicting none, though for electrons only narrowly without the gaps of over 5 eV, but those between two metals on one substrate didn't: they were 0.44 eV off against 0.38, though 70% of those measured at 0.2 eV or more had the right sign. The works were compared with those of 62 pairs, mostly from liquid drops on ceramics or glass and then raised by 28% (the median by which the solid metals' calculated surface energies exceed their liquids' measured surface tensions), and were 0.76 J/m² too high on average, most of all on nitrides, SiC and diamond, and their differences were worse than predicting none (1.04 against 0.54 J/m²). The dipole is unchecked. Where two metals' barriers were calculated to differ by 0.65 eV or more, the measured difference was typically a third of that, so a ranking of metals is the calculation's, and may not hold in real contacts. The 25 electron barriers that were calculated at 0.6 eV or less, with 1.5 eV or more for holes, were 0.5 eV too low on average. About a fifth of the library was added after this comparison: most of its magnets, ordered alloys and semimetals, every crystal of over 24 atoms, and those with Pr, Nd or a noble gas. Eleven electron barriers with those metals, seven of them Cr's, were then 0.77 eV off, or 0.43 without Cr on BN, which was 2.2 eV too low. Three more were stopped unfinished.", "properties": {"electron barrier": {"bar": "missed, with an error in a change of substrate of 0.63 eV, against a bar of 0.40 and 1.31 for predicting no change", "least_change_taken_as_resolved": "0.65 eV"}, "hole barrier": {"bar": "missed, with an error in a change of substrate of 0.80 eV, against a bar of 0.40 and 1.71 for predicting no change", "least_change_taken_as_resolved": "0.8 eV"}}, "failed": {"a barrier's change between two metals on one substrate": "an error of 0.44 eV, against a bar of 0.40 and 0.38 for predicting no change", "work of separation": "an error in a change of 1.04 J/m², against a bar of 0.45 and 0.54 for predicting no change"}}, "known_limit": "Against measurements of liquid metals on crystals with a gap, this method's works of separation did worse than predicting no change. They are those of ideal, clean faces, and can be many times the measured ones, above all on diamond, SiC and nitrides. Our DFT code often warns that a k-mesh, which is shifted off Γ, lacks the crystal's symmetry. For 107 bulk crystals with that warning, the HSE06 gaps were within 0.1 eV of VASP's. Its effect on the slabs is untested.", "warnings": ["Nothing tests how far the two crystals would react in time, or whether this interface could be grown. Other faces, endings or oxygen contents can give very different values."], "caution": "Some of these results are doubtful; see the notes after them.", "substrate": {"formula": "Ca2Ga2O5", "space_group": "Ima2", "lattice_lengths_A": [14.574, 5.57, 5.346], "face": "(110)", "cells_in_the_ending": 2, "outer_planes_before_relaxing": "Ga, Ca₂O₂ at 0.4 Å, O₆ at 1.4 Å, Ca₂Ga₂O₂ at 1.8 Å", "on_the_relaxed_bare_face": "each element's outermost atom lies at a depth of 0.0 Å for O, 0.7 Å for Ga and 0.8 Å for Ca", "hse06_gap_eV": 4.0, "r2scan_rvv10_gap_without_spin_orbit_coupling_eV": 2.94, "spin_orbit_coupling_included": true, "bare_ionisation_energy_eV": 6.23, "bare_electron_affinity_eV": 2.23}, "film": {"formula": "Hf2Ge", "space_group": "I4/mcm", "lattice_lengths_A": [6.576, 6.576, 5.258], "face": "(101)", "cells_in_the_ending": 1, "outer_planes_before_relaxing": "Hf, Ge at 0.4 Å, Hf at 0.8 Å, Hf at 2.1 Å", "on_the_relaxed_bare_face": "each element's outermost atom lies at a depth of 0.0 Å for Ge and 0.0 Å for Hf", "note": "The lattice lengths are the unstrained crystal's, and the bare levels the strained film's.", "bare_work_function_eV": 3.65}, "fit": "3 cells of Hf₂Ge(101) on 2 of Ca₂Ga₂O₅(110), with [10-1] along [1-1-1], in 83.4 Å² and 198 atoms; the film is strained by +4.3% and −3.8% in the plane and +0.0% along its normal", "values": {"electron_barrier_eV": 0.29, "hole_barrier_eV": 3.72, "work_of_separation_J_per_m2": 2.04, "shortest_distance_across_A": 2.0, "interface_dipole_eV": 1.14}, "standard_errors": {"electron_barrier_eV": 0.2, "hole_barrier_eV": 0.2, "interface_dipole_eV": 0.2}, "definitions": {"electron_barrier_eV": "The substrate's conduction edge less the Fermi level.", "hole_barrier_eV": "The Fermi level less the substrate's valence edge.", "work_of_separation_J_per_m2": "The energy to part the interface into two relaxed slabs, with the film still strained.", "shortest_distance_across_A": "The shortest distance between an atom of the substrate and one of the film.", "interface_dipole_eV": "How far joining raises the film's levels against the substrate's, from where a common vacuum level puts them.", "standard_errors": "Rough allowances for tied endings, a field in a slab, charge in r²SCAN's bands or a semimetal's gap on the k-mesh. They aren't statistical, and leave out the method's own error."}, "search": ["the learned potential PET-MAD, with D3's dispersion, relaxed 32 placings, and has a work of separation of 2.01 J/m² for this one", "Ca₂Ga₂O₅(110) is made neutral by a partly filled outer plane, and ends, before relaxing and in 2 cells of its face, in Ga, Ca₂O₂ at 0.4 Å, O₆ at 1.4 Å, Ca₂Ga₂O₂ at 1.8 Å", "Hf₂Ge ends, before relaxing and in one cell of its face, in Hf, Ge at 0.4 Å, Hf at 0.8 Å, Hf at 2.1 Å"], "other_endings": [], "bonding": "shortest distance across 2.00 Å (Hf–O, the film's atom first); contacts within 1.17 times their covalent radii and 0.7 Å of both atoms' shortest: Hf–O 7.2 per nm² at 2.00–2.29 Å, Hf–Ga 1.2 per nm² at 2.54 Å, Ge–Ca 2.4 per nm² at 2.88–2.94 Å", "structure": {"cell_A": [[-2.673, 7.801, 0.0], [-10.691, 0.0, 0.0], [0.0, 0.0, 48.0]], "symbols": "Ga O O Ca Ca O O O O O O Ga Ga Ca Ca O O Ga Ga O O Ca Ca Ga Ga O O O O O O Ca Ca O O Ga Ga O O Ca Ca O O O O O O Ga Ga Ca Ca O O Ga Ga O O Ca Ca Ga Ga O O O O O O Ca Ca O O Ga Ga O O Ca Ca O O O O O O Ga Ga Ca Ca O O Ga Ga O O Ca Ca Ga Ga O O O O O O Ca Ca O O Ga Ga O O Ca Ca O O O O O O Ga Ga Ca Ca O O Ga Ga O O Ca Ca Ga Ga O O O O O O Ca Ca O O Ga Hf Ge Hf Hf Ge Hf Hf Ge Hf Hf Ge Hf Hf Ge Hf Hf Ge Hf Hf Ge Hf Hf Ge Hf Hf Ge Hf Hf Ge Hf Hf Ge Hf Hf Ge Hf Hf Ge Hf Hf Ge Hf Hf Ge Hf Hf Ge Hf Hf Ge Hf Hf Ge Hf", "substrate_atoms": 144, "positions_from_the_learned_potential_A": [[-10.69, 0.81, 7.93], [-9.86, 2.45, 8.04], [-5.38, 2.52, 7.95], [-7.49, 1.76, 8.22], [-3.35, 1.47, 8.1], [-1.56, 0.52, 7.24], [-9.48, 7.74, 9.17], [-12.5, 7.59, 9.17], [-6.68, 7.62, 9.39], [-10.67, 5.28, 9.2], [-4.84, 5.37, 9.26], [-10.82, 3.48, 9.28], [-5.49, 3.67, 9.33], [-8.17, 5.83, 9.48], [-2.58, 5.46, 9.7], [-7.38, 3.56, 9.7], [-2.01, 3.15, 9.47], [-5.38, 6.82, 10.41], [-10.75, 6.94, 10.22], [-10.11, 2.91, 10.92], [-4.66, 2.84, 10.87], [-10.62, 0.67, 11.18], [-5.52, 0.66, 11.02], [-8.23, 2.84, 11.21], [-2.79, 2.66, 11.15], [-7.92, 1.06, 11.44], [-2.26, 0.94, 11.4], [-6.55, 6.11, 11.66], [-11.94, 6.29, 11.56], [-9.28, 6.29, 11.55], [-3.88, 6.32, 11.54], [-10.64, 4.49, 12.5], [-5.27, 4.4, 12.52], [-7.85, 3.92, 12.62], [-2.45, 3.91, 12.47], [-2.59, 5.97, 12.93], [-7.95, 5.93, 12.92], [-10.44, 0.22, 13.3], [-5.1, 0.22, 13.3], [-10.68, 7.48, 13.35], [-5.33, 7.48, 13.35], [-3.94, 5.68, 14.28], [-9.29, 5.68, 14.28], [-11.96, 5.66, 14.33], [-6.62, 5.66, 14.33], [-10.44, 3.2, 14.43], [-5.1, 3.2, 14.43], [-10.86, 1.43, 14.59], [-5.51, 1.43, 14.59], [-8.0, 3.57, 14.84], [-2.66, 3.57, 14.84], [-7.39, 1.32, 14.87], [-2.04, 1.32, 14.87], [-5.27, 4.97, 15.53], [-10.61, 4.97, 15.53], [-10.06, 0.82, 16.19], [-4.72, 0.82, 16.19], [-2.66, 6.38, 16.23], [-8.0, 6.38, 16.23], [-8.19, 0.71, 16.47], [-2.84, 0.71, 16.47], [-10.44, 6.75, 16.63], [-5.1, 6.75, 16.63], [-6.62, 4.28, 16.73], [-11.96, 4.28, 16.73], [-9.29, 4.27, 16.78], [-3.94, 4.27, 16.78], [-10.68, 2.47, 17.71], [-5.33, 2.47, 17.71], [-7.77, 1.92, 17.77], [-2.42, 1.92, 17.77], [-2.59, 3.98, 18.13], [-7.94, 3.98, 18.13], [-2.42, 6.03, 18.5], [-7.77, 6.03, 18.5], [-10.68, 5.49, 18.55], [-5.33, 5.49, 18.55], [-3.94, 3.69, 19.49], [-9.29, 3.69, 19.49], [-1.27, 3.67, 19.54], [-6.62, 3.67, 19.54], [-10.44, 1.21, 19.64], [-5.1, 1.21, 19.64], [-2.84, 7.24, 19.8], [-8.19, 7.24, 19.8], [-8.0, 1.58, 20.04], [-2.66, 1.58, 20.04], [-10.06, 7.14, 20.08], [-4.72, 7.14, 20.08], [-5.27, 2.98, 20.74], [-10.61, 2.98, 20.74], [-12.73, 6.63, 21.39], [-7.39, 6.63, 21.39], [-2.66, 4.39, 21.43], [-8.0, 4.39, 21.43], [-10.86, 6.53, 21.67], [-5.51, 6.53, 21.67], [-10.44, 4.76, 21.84], [-5.1, 4.76, 21.84], [-6.62, 2.3, 21.94], [-1.27, 2.3, 21.94], [-9.29, 2.28, 21.98], [-3.94, 2.28, 21.98], [-10.71, 0.47, 22.89], [-5.31, 0.49, 22.85], [-10.38, 7.72, 22.95], [-5.18, 7.74, 23.0], [-2.61, 2.01, 23.35], [-7.93, 1.94, 23.27], [-2.41, 4.05, 23.8], [-7.74, 4.03, 23.65], [-10.67, 3.46, 23.71], [-5.35, 3.55, 23.75], [-3.96, 1.87, 24.8], [-9.3, 1.62, 24.6], [-1.34, 1.59, 24.82], [-6.59, 1.73, 24.71], [-2.56, 7.01, 24.84], [-7.68, 7.01, 24.93], [-2.82, 5.25, 25.12], [-8.13, 5.23, 24.9], [-10.71, 7.36, 25.14], [-5.22, 7.36, 25.21], [-9.99, 5.14, 25.23], [-4.66, 5.05, 25.56], [-5.24, 1.02, 25.86], [-10.63, 0.91, 26.01], [-1.91, 4.78, 26.71], [-7.32, 4.51, 26.47], [-2.61, 2.54, 26.67], [-8.15, 2.41, 26.42], [-10.77, 4.4, 26.77], [-5.55, 4.51, 27.11], [-10.52, 2.64, 26.84], [-5.01, 2.87, 27.69], [-6.61, 0.38, 26.95], [-1.16, 0.05, 27.4], [-9.14, 0.23, 27.03], [-3.81, 0.43, 27.12], [-12.82, 6.49, 28.39], [-8.0, 6.41, 27.58], [-9.94, 5.3, 28.1], [-5.84, 5.79, 28.44], [-7.79, 0.39, 28.43], [-3.66, 1.74, 40.76], [-3.3, 4.55, 40.72], [-5.14, 6.47, 40.02], [-1.07, 0.98, 38.92], [-2.85, 3.05, 38.47], [-2.65, 5.86, 38.12], [-5.16, 6.45, 36.78], [-2.31, 1.46, 36.44], [-10.33, 0.9, 36.0], [-2.66, 5.73, 34.79], [-4.44, 7.76, 34.37], [-1.58, 2.76, 34.0], [-10.38, 0.76, 32.59], [-3.91, 6.19, 32.27], [-3.0, 0.42, 31.9], [-1.58, 2.7, 30.74], [-3.37, 4.58, 30.23], [-5.34, 7.77, 28.68], [-8.12, 4.34, 40.76], [-7.76, 7.15, 40.72], [-6.92, 1.27, 40.02], [-5.52, 3.58, 38.92], [-7.31, 5.65, 38.47], [-4.43, 0.66, 38.12], [-6.95, 1.25, 36.78], [-6.76, 4.06, 36.44], [-4.09, 3.5, 36.0], [-4.43, 0.55, 34.81], [-6.22, 2.59, 34.36], [-6.04, 5.38, 34.0], [-4.07, 3.41, 32.69], [-5.62, 1.08, 32.33], [-7.44, 3.11, 31.87], [-6.02, 5.36, 30.66], [-7.86, 7.35, 30.28], [-4.86, 2.34, 29.72], [-12.57, 6.94, 40.76], [-9.54, 1.95, 40.72], [-11.38, 3.87, 40.02], [-9.98, 6.18, 38.92], [-9.09, 0.45, 38.47], [-8.89, 3.26, 38.12], [-11.4, 3.85, 36.78], [-11.22, 6.66, 36.44], [-8.55, 6.1, 36.0], [-8.88, 3.15, 34.82], [-10.68, 5.17, 34.39], [-7.84, 0.19, 34.04], [-8.53, 6.03, 32.73], [-10.12, 3.56, 32.36], [-11.96, 5.6, 31.96], [-7.8, 0.18, 30.98], [-9.59, 2.15, 30.16], [-9.63, 4.99, 30.04]], "relaxed_positions_A": [[-10.69, 0.81, 7.93], [-9.86, 2.45, 8.04], [-5.38, 2.52, 7.95], [-7.49, 1.76, 8.22], [-3.35, 1.47, 8.1], [-1.56, 0.52, 7.24], [-9.48, 7.74, 9.17], [-12.5, 7.59, 9.17], [-6.68, 7.62, 9.39], [-10.67, 5.28, 9.2], [-4.84, 5.37, 9.26], [-10.82, 3.48, 9.28], [-5.49, 3.67, 9.33], [-8.17, 5.83, 9.48], [-2.58, 5.46, 9.7], [-7.38, 3.56, 9.7], [-2.01, 3.15, 9.47], [-5.38, 6.82, 10.41], [-10.75, 6.94, 10.22], [-10.11, 2.91, 10.92], [-4.66, 2.84, 10.87], [-10.62, 0.67, 11.18], [-5.52, 0.66, 11.02], [-8.23, 2.84, 11.21], [-2.79, 2.66, 11.15], [-7.92, 1.06, 11.44], [-2.26, 0.94, 11.4], [-6.55, 6.11, 11.66], [-11.94, 6.29, 11.56], [-9.28, 6.29, 11.55], [-3.88, 6.32, 11.54], [-10.64, 4.49, 12.5], [-5.27, 4.4, 12.52], [-7.85, 3.92, 12.62], [-2.45, 3.91, 12.47], [-2.59, 5.97, 12.93], [-7.95, 5.93, 12.92], [-10.44, 0.22, 13.3], [-5.1, 0.22, 13.3], [-10.68, 7.48, 13.35], [-5.33, 7.48, 13.35], [-3.94, 5.68, 14.28], [-9.29, 5.68, 14.28], [-11.96, 5.66, 14.33], [-6.62, 5.66, 14.33], [-10.44, 3.2, 14.43], [-5.1, 3.2, 14.43], [-10.86, 1.43, 14.59], [-5.51, 1.43, 14.59], [-8.0, 3.57, 14.84], [-2.66, 3.57, 14.84], [-7.39, 1.32, 14.87], [-2.04, 1.32, 14.87], [-5.27, 4.97, 15.53], [-10.61, 4.97, 15.53], [-10.06, 0.82, 16.19], [-4.72, 0.82, 16.19], [-2.66, 6.38, 16.23], [-8.0, 6.38, 16.23], [-8.19, 0.71, 16.47], [-2.84, 0.71, 16.47], [-10.44, 6.75, 16.63], [-5.1, 6.75, 16.63], [-6.62, 4.28, 16.73], [-11.96, 4.28, 16.73], [-9.29, 4.27, 16.78], [-3.94, 4.27, 16.78], [-10.68, 2.47, 17.71], [-5.33, 2.47, 17.71], [-7.77, 1.92, 17.77], [-2.42, 1.92, 17.77], [-2.59, 3.98, 18.13], [-7.94, 3.98, 18.13], [-2.42, 6.03, 18.5], [-7.77, 6.03, 18.5], [-10.68, 5.49, 18.55], [-5.33, 5.49, 18.55], [-3.94, 3.69, 19.49], [-9.29, 3.69, 19.49], [-1.27, 3.67, 19.54], [-6.62, 3.67, 19.54], [-10.44, 1.21, 19.64], [-5.1, 1.21, 19.64], [-2.84, 7.24, 19.8], [-8.19, 7.24, 19.8], [-8.0, 1.58, 20.04], [-2.66, 1.58, 20.04], [-10.06, 7.14, 20.08], [-4.72, 7.14, 20.08], [-5.27, 2.98, 20.74], [-10.61, 2.98, 20.74], [-12.73, 6.63, 21.39], [-7.39, 6.63, 21.39], [-2.66, 4.39, 21.43], [-8.0, 4.39, 21.43], [-10.86, 6.53, 21.67], [-5.51, 6.53, 21.67], [-10.44, 4.76, 21.84], [-5.1, 4.76, 21.84], [-6.62, 2.3, 21.94], [-1.27, 2.3, 21.94], [-9.29, 2.28, 21.98], [-3.94, 2.28, 21.98], [-10.71, 0.48, 22.91], [-5.28, 0.47, 22.98], [-10.37, 7.73, 22.94], [-5.2, 7.75, 22.98], [-2.62, 2.03, 23.37], [-7.92, 1.98, 23.31], [-2.41, 4.06, 23.77], [-7.76, 4.01, 23.6], [-10.67, 3.45, 23.73], [-5.35, 3.56, 23.77], [-3.96, 1.89, 24.8], [-9.29, 1.64, 24.61], [-1.33, 1.57, 24.76], [-6.58, 1.78, 24.73], [-2.56, 7.01, 24.8], [-7.66, 6.94, 24.89], [-2.83, 5.25, 25.11], [-8.15, 5.2, 24.87], [-10.64, 7.39, 25.15], [-5.3, 7.38, 25.23], [-10.02, 5.14, 25.18], [-4.67, 5.07, 25.52], [-5.26, 1.32, 26.08], [-10.64, 0.87, 25.98], [-1.92, 4.8, 26.69], [-7.34, 4.48, 26.42], [-2.45, 2.5, 26.69], [-8.22, 2.4, 26.56], [-10.78, 4.44, 26.74], [-5.57, 4.5, 27.06], [-10.62, 2.65, 26.77], [-5.16, 2.77, 27.5], [-6.64, 0.39, 26.93], [-1.22, 0.11, 27.34], [-9.18, 0.2, 27.01], [-3.83, 0.49, 27.11], [-12.9, 6.52, 28.39], [-7.96, 6.44, 27.47], [-9.86, 5.29, 28.02], [-5.8, 5.79, 28.36], [-7.78, 0.25, 28.43], [-3.64, 1.71, 40.72], [-3.28, 4.52, 40.68], [-5.12, 6.44, 39.98], [-1.04, 0.95, 38.89], [-2.83, 3.02, 38.43], [-2.63, 5.83, 38.09], [-5.14, 6.42, 36.75], [-2.28, 1.43, 36.4], [-10.3, 0.87, 35.97], [-2.64, 5.71, 34.74], [-4.41, 7.72, 34.31], [-1.56, 2.72, 33.95], [-10.34, 0.73, 32.57], [-3.86, 6.17, 32.14], [-3.01, 0.4, 31.89], [-1.53, 2.62, 30.7], [-3.35, 4.43, 30.12], [-5.37, 7.81, 28.7], [-8.09, 4.31, 40.72], [-7.74, 7.12, 40.68], [-6.9, 1.24, 39.98], [-5.5, 3.55, 38.89], [-7.28, 5.62, 38.43], [-4.41, 0.63, 38.09], [-6.92, 1.22, 36.75], [-6.74, 4.03, 36.4], [-4.07, 3.47, 35.97], [-4.4, 0.53, 34.75], [-6.19, 2.55, 34.31], [-6.0, 5.35, 33.94], [-4.06, 3.38, 32.63], [-5.61, 1.04, 32.28], [-7.41, 3.06, 31.82], [-5.99, 5.31, 30.59], [-7.82, 7.3, 30.22], [-4.96, 2.3, 29.67], [-12.55, 6.91, 40.72], [-9.52, 1.92, 40.68], [-11.35, 3.84, 39.98], [-9.95, 6.15, 38.89], [-9.06, 0.42, 38.43], [-8.87, 3.23, 38.09], [-11.38, 3.82, 36.75], [-11.19, 6.63, 36.4], [-8.52, 6.07, 35.97], [-8.86, 3.12, 34.77], [-10.65, 5.13, 34.34], [-7.81, 0.16, 34.0], [-8.51, 5.98, 32.67], [-10.08, 3.54, 32.32], [-11.93, 5.53, 31.91], [-7.79, 0.11, 30.96], [-9.53, 2.11, 30.14], [-9.61, 4.95, 29.98]], "largest_force_eV_per_A": 0.073}, "notes_on_the_results": {"warnings": ["Ca₂Ga₂O₅'s bare levels, and so the dipole, are those of its partly filled plane, and may be far from a real surface's. So may the line-up, where the crystals hardly bond.", "The Fermi level has reached r²SCAN's own conduction band, whose carriers hold it back, so the barriers are less sure. The edges are read just behind the relaxed atoms.", "The joined cell has rearranged, moving an atom of Hf in Hf₂Ge by 2.5 Å, and another search could end elsewhere.", "Alone, the slab of Ca₂Ga₂O₅ has rearranged, moving an atom of O by 2.0 Å. Its bare levels are that slab's, and the work is measured against it."]}, "run_times": ["structure search with the learned potential PET-MAD and D3 (198 atoms): 613 s on 16 vCPUs (AMD EPYC).", "r²SCAN+rVV10 potentials and edges of a bulk crystal in our DFT code (18 atoms): 12 s on 16 vCPUs (AMD EPYC).", "HSE06 band edges of a bulk crystal in our DFT code (18 atoms): 12 s on 60 vCPUs (AMD EPYC).", "r²SCAN+rVV10 relaxation of a slab in our DFT code, 3 runs (54 to 198 atoms): 128 to 788 s each on 16 vCPUs (Intel Xeon).", "r²SCAN+rVV10 single point of a slab in our DFT code (198 atoms): 706 s on 60 vCPUs (Intel Xeon).", "r²SCAN+rVV10 single point of a slab in our DFT code, 2 runs (54 to 144 atoms): 108 to 224 s each on 16 vCPUs (AMD EPYC, Intel Xeon)."]}